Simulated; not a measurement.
{"series": "Wet etching of Si(NH₂)₂F–NHSiH₃ by F⁻", "what_changes": "the number of explicit waters", "about": "These values are gathered from the members' own records, and the series may have further members that aren't given here. A pair of members is compared in the methods that have both. The methods disagree on it if two put it in opposite orders, each by more than any stated margin, and it's otherwise too close to tell if one is within that margin. Signs are counted likewise. A percentage is null where the mean size is within the margin. Agreement between methods doesn't show that they're right.", "quantities": [{"quantity": "the free-energy barrier at 25 °C, in kJ/mol, as the largest rise from the separate reactants, their complex or an intermediate", "methods_and_checks": ["Each cluster is a free molecule, whose name gives the bond that breaks after a dash, or as atoms 1 and 2 of its SMILES, and one step's rate isn't a film's etch rate. The functionals' values are def2-TZVPD single points by PySCF 2.15.1, in SMD water unless another continuum is named, on B3LYP-D4's structures, which a learned potential proposed, and with B3LYP-D4's vibrations. Any CCSD(T) is Psi4 1.11's DLPNO, with MP2's correction to the basis limit and ωB97M-V's solvation. The separate reactants are the cluster alone, and the etchant with its waters, each at 1 mol/L but for water, which is pure. Every method's barrier is along the path whose top is the lowest found by ωB97M-V, though it may start from a minimum beside that path, and every method's highest free energy is on that same path, which needn't be the lowest by the other methods. These calculations missed their check against measurements. ωB97M-V's barriers are 13 kJ/mol (17%) off on average for molecules in water, and order 49 of 53 clearly different pairs rightly, but its differences are about as far off as the measured ones are large. Against films' etch rates it's 27 kJ/mol (30%) off for Si, Ge and their compounds, and 44 (54%) too low for metals' oxides. It orders only 24 of 35 clear pairs of films rightly, and wrongly makes nitride faster than silica in dilute HF, and Ge slower than Si in H₂O₂.", {"for": ["no further water molecules", "1 further water molecule"], "about": "The continuum alone hydrates a small ion too weakly, so with few waters the separate reactants lie too high, by tens of kJ/mol where there are none, and the levels above them are too low. The barrier can still be much higher, with so little water to carry a proton or hydrate the group that leaves."}], "members": [{"member": "no further water molecules", "note": "Associative.", "ωB97M-V": 127.0, "PBE0-D3(BJ)": 121.6, "r²SCAN-D4": 121.1, "LC-ωPBE-D3(BJ)": 136.6, "CCSD(T)": 124.6, "ωB97M-V in C-PCM": 125.6}, {"member": "1 further water molecule", "note": "Associative.", "ωB97M-V": 85.9, "PBE0-D3(BJ)": 86.3, "r²SCAN-D4": 84.6, "LC-ωPBE-D3(BJ)": 91.9, "CCSD(T)": 87.9, "ωB97M-V in C-PCM": 98.8}, {"member": "2 further water molecules", "note": "Associative.", "ωB97M-V": 73.7, "PBE0-D3(BJ)": 74.7, "r²SCAN-D4": 77.4, "LC-ωPBE-D3(BJ)": 77.4, "CCSD(T)": 81.8, "ωB97M-V in C-PCM": 67.4}, {"member": "3 further water molecules", "note": "Associative.", "ωB97M-V": 71.7, "PBE0-D3(BJ)": 73.9, "r²SCAN-D4": 69.0, "LC-ωPBE-D3(BJ)": 74.5, "CCSD(T)": 79.0, "ωB97M-V in C-PCM": 71.0}, {"member": "4 further water molecules", "note": "Associative. Its record lists a doubt.", "ωB97M-V": 81.4, "PBE0-D3(BJ)": 85.3, "r²SCAN-D4": 75.3, "LC-ωPBE-D3(BJ)": 88.1}, {"member": "6 further water molecules", "note": "Associative.", "ωB97M-V": 72.6, "PBE0-D3(BJ)": 62.4, "r²SCAN-D4": 56.7, "LC-ωPBE-D3(BJ)": 67.9, "ωB97M-V in C-PCM": 71.0}]}, {"quantity": "the path's highest free energy above the separate reactants at 25 °C, in kJ/mol", "methods_and_checks": ["Each cluster is a free molecule, whose name gives the bond that breaks after a dash, or as atoms 1 and 2 of its SMILES, and one step's rate isn't a film's etch rate. The functionals' values are def2-TZVPD single points by PySCF 2.15.1, in SMD water unless another continuum is named, on B3LYP-D4's structures, which a learned potential proposed, and with B3LYP-D4's vibrations. Any CCSD(T) is Psi4 1.11's DLPNO, with MP2's correction to the basis limit and ωB97M-V's solvation. The separate reactants are the cluster alone, and the etchant with its waters, each at 1 mol/L but for water, which is pure. Every method's barrier is along the path whose top is the lowest found by ωB97M-V, though it may start from a minimum beside that path, and every method's highest free energy is on that same path, which needn't be the lowest by the other methods. These calculations missed their check against measurements. ωB97M-V's barriers are 13 kJ/mol (17%) off on average for molecules in water, and order 49 of 53 clearly different pairs rightly, but its differences are about as far off as the measured ones are large. Against films' etch rates it's 27 kJ/mol (30%) off for Si, Ge and their compounds, and 44 (54%) too low for metals' oxides. It orders only 24 of 35 clear pairs of films rightly, and wrongly makes nitride faster than silica in dilute HF, and Ge slower than Si in H₂O₂.", {"for": ["no further water molecules", "1 further water molecule"], "about": "The continuum alone hydrates a small ion too weakly, so with few waters the separate reactants lie too high, by tens of kJ/mol where there are none, and the levels above them are too low. The barrier can still be much higher, with so little water to carry a proton or hydrate the group that leaves."}], "members": [{"member": "no further water molecules", "ωB97M-V": 70.0, "PBE0-D3(BJ)": 71.6, "r²SCAN-D4": 58.0, "LC-ωPBE-D3(BJ)": 90.7, "CCSD(T)": 63.1, "ωB97M-V in C-PCM": 66.5}, {"member": "1 further water molecule", "ωB97M-V": 59.8, "PBE0-D3(BJ)": 66.0, "r²SCAN-D4": 54.4, "LC-ωPBE-D3(BJ)": 74.1, "CCSD(T)": 60.0, "ωB97M-V in C-PCM": 71.3}, {"member": "2 further water molecules", "ωB97M-V": 71.4, "PBE0-D3(BJ)": 73.9, "r²SCAN-D4": 68.8, "LC-ωPBE-D3(BJ)": 77.4, "CCSD(T)": 78.5, "ωB97M-V in C-PCM": 62.6}, {"member": "3 further water molecules", "ωB97M-V": 71.7, "PBE0-D3(BJ)": 73.7, "r²SCAN-D4": 67.9, "LC-ωPBE-D3(BJ)": 74.5, "CCSD(T)": 79.0, "ωB97M-V in C-PCM": 71.0}, {"member": "4 further water molecules", "ωB97M-V": 81.4, "PBE0-D3(BJ)": 82.3, "r²SCAN-D4": 75.3, "LC-ωPBE-D3(BJ)": 87.0, "ωB97M-V in C-PCM": 82.9}, {"member": "6 further water molecules", "ωB97M-V": 72.6, "PBE0-D3(BJ)": 58.7, "r²SCAN-D4": 51.4, "LC-ωPBE-D3(BJ)": 67.9, "ωB97M-V in C-PCM": 67.4}], "agreement": {"margin": 4.0, "all methods": {"on_each_member's_sign": {"agree": 6, "disagree": 0}, "on_each_pair's_order": {"agree": 4, "disagree": 6, "too_close_to_tell": 5}}, "PBE0-D3(BJ) against ωB97M-V": {"on_each_member's_sign": {"agree": 6, "disagree": 0}, "on_each_pair's_order": {"agree": 8, "disagree": 1, "too_close_to_tell": 6}, "mean_difference": -0.117, "mean_absolute_difference_as_percent_of_the_mean_size": 6.3, "mean_absolute_difference_in_changes_between_members_as_percent_of_their_mean_size": 91.0}, "r²SCAN-D4 against ωB97M-V": {"on_each_member's_sign": {"agree": 6, "disagree": 0}, "on_each_pair's_order": {"agree": 7, "disagree": 0, "too_close_to_tell": 8}, "mean_difference": -8.52, "mean_absolute_difference_as_percent_of_the_mean_size": 12.0, "mean_absolute_difference_in_changes_between_members_as_percent_of_their_mean_size": 101.9}, "LC-ωPBE-D3(BJ) against ωB97M-V": {"on_each_member's_sign": {"agree": 6, "disagree": 0}, "on_each_pair's_order": {"agree": 5, "disagree": 1, "too_close_to_tell": 9}, "mean_difference": 7.45, "mean_absolute_difference_as_percent_of_the_mean_size": 12.7, "mean_absolute_difference_in_changes_between_members_as_percent_of_their_mean_size": 139.4}, "ωB97M-V in C-PCM against ωB97M-V": {"on_each_member's_sign": {"agree": 6, "disagree": 0}, "on_each_pair's_order": {"agree": 5, "disagree": 2, "too_close_to_tell": 8}, "mean_difference": -0.867, "mean_absolute_difference_as_percent_of_the_mean_size": 7.3, "mean_absolute_difference_in_changes_between_members_as_percent_of_their_mean_size": 107.1}, "CCSD(T) against ωB97M-V": {"on_each_member's_sign": {"agree": 4, "disagree": 0}, "on_each_pair's_order": {"agree": 2, "disagree": 0, "too_close_to_tell": 4}, "mean_difference": 1.92, "mean_absolute_difference_as_percent_of_the_mean_size": 7.9, "mean_absolute_difference_in_changes_between_members_as_percent_of_their_mean_size": 133.4}}}]}